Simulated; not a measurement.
{"series": "Reactions of Mo(C6H6)(CO)2 in the gas: oxidative addition", "what_changes": "the other molecule", "about": "These values are gathered from the members' own records, and the series may have further members that aren't given here. A pair of members is compared in the methods that have both. The methods disagree on it if two put it in opposite orders, each by more than any stated margin, and it's otherwise too close to tell if one is within that margin. Signs are counted likewise. A percentage is null where the mean size is within the margin. Agreement between methods doesn't show that they're right.", "quantities": [{"quantity": "the reaction's enthalpy at 298 K, in kJ/mol", "methods_and_checks": ["Single points in def2-TZVPD in PySCF, on ωB97X-D3(BJ) structures (or in a few cases ωB97X-V's) that the learned potential OrbMol-v2 proposed, with harmonic thermal terms. Each is one reaction of free molecules in the gas, which was listed by rule, and the pair may react faster in another way. Against measurements on small molecules, ωB97M-V missed three of our five marks. Its reaction enthalpies are off by 7 kJ/mol on average (8%) in 27 cases with no transition metal, which passed, and by 20 (24%) in 14 with one, which missed. Its 16 rates of abstraction are off threefold on average, which passed. Its 12 other rates are off twentyfold, and their changes between like cases by 106%, which missed. The worst are its only two of transition metals: Ti(NMe2)4 with NH3 is ten million times too slow, for no known reason, and Fe(CO)4 with H2, which changes spin, 20,000 times too fast. Its 20 activation energies are off by 7 kJ/mol (42%), which missed. In that order CCSD(T), which lacks that Ti case, is off by 6%, 16%, elevenfold, eightfold and 21%. Four more cases have no calculated rate. Nearly all the rates are of silanes and germanes, and none is of Mo, W, Ru, Rh or Ir, nor of an exchange between centres, a silylation, an addition to an oxo or a transfer of O."], "members": [{"member": "Mo(C6H6)(CO)2 + CH3CH2I → Mo(C2H5)(C6H6)I(CO)2 (C6H6 is benzene, C6H6)", "note": "Its own record has doubts.", "ωB97M-V": -151.9, "PW6B95-D3(BJ)": -142.6, "PBE0-D3(BJ)": -138.8, "r²SCAN-D4": -139.8}, {"member": "Mo(C6H6)(CO)2 + CH3OH → MoH(C6H6)(CH3O)(CO)2 (C6H6 is benzene, C6H6)", "note": "Its own record has doubts.", "ωB97M-V": -68.1, "PW6B95-D3(BJ)": -53.7, "PBE0-D3(BJ)": -53.2, "r²SCAN-D4": -73.3}, {"member": "Mo(C6H6)(CO)2 + CH4 → MoH(C6H6)(CH3)(CO)2 (C6H6 is benzene, C6H6)", "note": "Its own record has doubts.", "ωB97M-V": -16.0, "PW6B95-D3(BJ)": 0.5, "PBE0-D3(BJ)": -7.8, "r²SCAN-D4": -12.9}, {"member": "Mo(C6H6)(CO)2 + H2O → MoH(C6H6)(OH)(CO)2 (C6H6 is benzene, C6H6)", "note": "Its own record has doubts.", "ωB97M-V": -55.8, "PW6B95-D3(BJ)": -41.0, "PBE0-D3(BJ)": -40.0, "r²SCAN-D4": -58.9}, {"member": "Mo(C6H6)(CO)2 + HCl → MoH(C6H6)Cl(CO)2 (C6H6 is benzene, C6H6)", "note": "Its own record has doubts.", "ωB97M-V": -161.7, "PW6B95-D3(BJ)": -146.6, "PBE0-D3(BJ)": -147.5, "r²SCAN-D4": -153.3}, {"member": "Mo(C6H6)(CO)2 + HI → MoH(C6H6)I(CO)2 (C6H6 is benzene, C6H6)", "note": "Its own record has doubts.", "ωB97M-V": -195.0, "PW6B95-D3(BJ)": -184.3, "PBE0-D3(BJ)": -188.1, "r²SCAN-D4": -185.0}, {"member": "Mo(C6H6)(CO)2 + N2H4 → Mo(C6H6)(NH2)2(CO)2 (C6H6 is benzene, C6H6)", "note": "Its own record has doubts.", "ωB97M-V": -184.3, "PW6B95-D3(BJ)": -178.3, "PBE0-D3(BJ)": -178.8, "r²SCAN-D4": -211.6}, {"member": "Mo(C6H6)(CO)2 + NH3 → MoH(C6H6)(NH2)(CO)2 (C6H6 is benzene, C6H6)", "note": "Its own record has doubts.", "ωB97M-V": -32.5, "PW6B95-D3(BJ)": -19.8, "PBE0-D3(BJ)": -23.3, "r²SCAN-D4": -36.9}, {"member": "Mo(C6H6)(CO)2 + Si2H6 → Mo(C6H6)(SiH3)2(CO)2 (C6H6 is benzene, C6H6)", "note": "Its own record has doubts.", "ωB97M-V": -178.7, "PW6B95-D3(BJ)": -171.5, "PBE0-D3(BJ)": -179.3, "r²SCAN-D4": -173.1}, {"member": "Mo(C6H6)(CO)2 + SiH2Cl2 → Mo(SiH2Cl)(C6H6)Cl(CO)2 (C6H6 is benzene, C6H6)", "note": "Its own record has doubts.", "ωB97M-V": -112.3, "PW6B95-D3(BJ)": -105.3, "PBE0-D3(BJ)": -107.4, "r²SCAN-D4": -101.7}, {"member": "Mo(C6H6)(CO)2 + SiH2Cl2 → MoH(SiHCl2)(C6H6)(CO)2 (C6H6 is benzene, C6H6)", "note": "Its own record has doubts.", "ωB97M-V": -169.5, "PW6B95-D3(BJ)": -164.2, "PBE0-D3(BJ)": -173.5, "r²SCAN-D4": -166.4}, {"member": "Mo(C6H6)(CO)2 + SiH4 → MoH(C6H6)(SiH3)(CO)2 (C6H6 is benzene, C6H6)", "note": "Its own record has doubts.", "ωB97M-V": -128.8, "PW6B95-D3(BJ)": -125.8, "PBE0-D3(BJ)": -137.9, "r²SCAN-D4": -134.1}], "agreement": {"margin": 4.0, "all methods": {"on_each_member's_sign": {"agree": 11, "disagree": 0, "too_close_to_tell": 1}, "on_each_pair's_order": {"agree": 62, "disagree": 1, "too_close_to_tell": 3}}, "PW6B95-D3(BJ) against ωB97M-V": {"on_each_member's_sign": {"agree": 11, "disagree": 0, "too_close_to_tell": 1}, "on_each_pair's_order": {"agree": 65, "disagree": 0, "too_close_to_tell": 1}, "mean_difference": 10.2, "mean_absolute_difference_as_percent_of_the_mean_size": 8.4, "mean_absolute_difference_in_changes_between_members_as_percent_of_their_mean_size": 7.2}, "PBE0-D3(BJ) against ωB97M-V": {"on_each_member's_sign": {"agree": 12, "disagree": 0}, "on_each_pair's_order": {"agree": 64, "disagree": 0, "too_close_to_tell": 2}, "mean_difference": 6.58, "mean_absolute_difference_as_percent_of_the_mean_size": 7.3, "mean_absolute_difference_in_changes_between_members_as_percent_of_their_mean_size": 12.3}, "r²SCAN-D4 against ωB97M-V": {"on_each_member's_sign": {"agree": 12, "disagree": 0}, "on_each_pair's_order": {"agree": 65, "disagree": 1}, "mean_difference": 0.633, "mean_absolute_difference_as_percent_of_the_mean_size": 6.8, "mean_absolute_difference_in_changes_between_members_as_percent_of_their_mean_size": 15.9}}}, {"quantity": "the enthalpy of the fastest path's highest saddle over the free reactants at 298 K, in kJ/mol", "methods_and_checks": ["Single points in def2-TZVPD in PySCF, on ωB97X-D3(BJ) structures (or in a few cases ωB97X-V's) that the learned potential OrbMol-v2 proposed, with harmonic thermal terms. Each is one reaction of free molecules in the gas, which was listed by rule, and the pair may react faster in another way. Against measurements on small molecules, ωB97M-V missed three of our five marks. Its reaction enthalpies are off by 7 kJ/mol on average (8%) in 27 cases with no transition metal, which passed, and by 20 (24%) in 14 with one, which missed. Its 16 rates of abstraction are off threefold on average, which passed. Its 12 other rates are off twentyfold, and their changes between like cases by 106%, which missed. The worst are its only two of transition metals: Ti(NMe2)4 with NH3 is ten million times too slow, for no known reason, and Fe(CO)4 with H2, which changes spin, 20,000 times too fast. Its 20 activation energies are off by 7 kJ/mol (42%), which missed. In that order CCSD(T), which lacks that Ti case, is off by 6%, 16%, elevenfold, eightfold and 21%. Four more cases have no calculated rate. Nearly all the rates are of silanes and germanes, and none is of Mo, W, Ru, Rh or Ir, nor of an exchange between centres, a silylation, an addition to an oxo or a transfer of O."], "members": [{"member": "Mo(C6H6)(CO)2 + CH3CH2I → Mo(C2H5)(C6H6)I(CO)2 (C6H6 is benzene, C6H6)", "note": "Its own record has doubts.", "ωB97M-V": 27.6, "PW6B95-D3(BJ)": 8.0, "PBE0-D3(BJ)": 8.8, "r²SCAN-D4": -0.1}, {"member": "Mo(C6H6)(CO)2 + CH3OH → MoH(C6H6)(CH3O)(CO)2 (C6H6 is benzene, C6H6)", "note": "Its own record has doubts.", "ωB97M-V": 27.0, "PW6B95-D3(BJ)": 28.1, "PBE0-D3(BJ)": 16.6, "r²SCAN-D4": -6.4}, {"member": "Mo(C6H6)(CO)2 + CH4 → MoH(C6H6)(CH3)(CO)2 (C6H6 is benzene, C6H6)", "note": "Its own record has doubts.", "ωB97M-V": 36.9, "PW6B95-D3(BJ)": 41.6, "PBE0-D3(BJ)": 28.5, "r²SCAN-D4": 22.5}, {"member": "Mo(C6H6)(CO)2 + H2O → MoH(C6H6)(OH)(CO)2 (C6H6 is benzene, C6H6)", "note": "Its own record has doubts.", "ωB97M-V": 40.3, "PW6B95-D3(BJ)": 38.2, "PBE0-D3(BJ)": 26.7, "r²SCAN-D4": 4.5}, {"member": "Mo(C6H6)(CO)2 + HCl → MoH(C6H6)Cl(CO)2 (C6H6 is benzene, C6H6)", "note": "Its own record has doubts.", "ωB97M-V": -56.7, "PW6B95-D3(BJ)": -59.2, "PBE0-D3(BJ)": -67.0, "r²SCAN-D4": -74.6}, {"member": "Mo(C6H6)(CO)2 + NH3 → MoH(C6H6)(NH2)(CO)2 (C6H6 is benzene, C6H6)", "note": "Its own record has doubts.", "ωB97M-V": 43.0, "PW6B95-D3(BJ)": 42.6, "PBE0-D3(BJ)": 29.1, "r²SCAN-D4": 12.8}, {"member": "Mo(C6H6)(CO)2 + SiH2Cl2 → Mo(SiH2Cl)(C6H6)Cl(CO)2 (C6H6 is benzene, C6H6)", "note": "Its own record has doubts.", "ωB97M-V": -50.6, "PW6B95-D3(BJ)": -56.3, "PBE0-D3(BJ)": -58.8, "r²SCAN-D4": -54.9}], "agreement": {"margin": 4.0, "all methods": {"on_each_member's_sign": {"agree": 5, "disagree": 1, "too_close_to_tell": 1}, "on_each_pair's_order": {"agree": 16, "disagree": 2, "too_close_to_tell": 3}}, "PW6B95-D3(BJ) against ωB97M-V": {"on_each_member's_sign": {"agree": 7, "disagree": 0}, "on_each_pair's_order": {"agree": 16, "disagree": 0, "too_close_to_tell": 5}, "mean_difference": -3.5, "mean_absolute_difference_as_percent_of_the_mean_size": 12.8, "mean_absolute_difference_in_changes_between_members_as_percent_of_their_mean_size": 18.1}, "PBE0-D3(BJ) against ωB97M-V": {"on_each_member's_sign": {"agree": 7, "disagree": 0}, "on_each_pair's_order": {"agree": 17, "disagree": 0, "too_close_to_tell": 4}, "mean_difference": -11.9, "mean_absolute_difference_as_percent_of_the_mean_size": 29.6, "mean_absolute_difference_in_changes_between_members_as_percent_of_their_mean_size": 9.4}, "r²SCAN-D4 against ωB97M-V": {"on_each_member's_sign": {"agree": 5, "disagree": 1, "too_close_to_tell": 1}, "on_each_pair's_order": {"agree": 17, "disagree": 1, "too_close_to_tell": 3}, "mean_difference": -23.4, "mean_absolute_difference_as_percent_of_the_mean_size": 58.0, "mean_absolute_difference_in_changes_between_members_as_percent_of_their_mean_size": 29.5}}}]}